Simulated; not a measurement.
{"material": "amorphous Al₅₂Si₂₆Ta₁₅Ti₇ oxide", "family": "silicate, aluminate and oxynitride glasses", "design": {"Al": 52, "Mg": 0, "Sr": 0, "La": 0, "Y": 0, "Sc": 0, "Ta": 15, "Ti": 7, "nitrogen": 0}, "nominal_atomic_percent": {"Al": 18.47, "Si": 9.24, "Ta": 5.33, "Ti": 2.49, "O": 64.48}, "method": "One small cell of this glass, which a learned potential quenched from the melt. r²SCAN in the DFT code relaxed the atoms without spin, in a cell whose volume the potential had set, and HSE06 was run on the result. A gap lies between a cell's highest filled and lowest empty levels at Γ, so tail and defect states count. The formation energy is from the elements' crystals and O₂ and N₂ molecules, with no correction. The quench is many orders of magnitude faster than any real melt's, and the glass has no hydrogen or pores, so a deposited film may be denser or lighter. This composition may crystallise or unmix when it is really melted.", "check_against_measurements": "None of these values has been checked against measurements.", "atoms_in_the_cell": {"Al": 14, "O": 49, "Si": 7, "Ta": 4, "Ti": 2}, "shows_crystalline_order": false, "formation_energy_ev_per_atom": -3.031, "r2scan_gap_ev": 3.112, "hse06_gap_ev": 4.532, "relaxation": {"converged": true, "steps": 9, "energy_change_ev": -0.164, "largest_force_left_ev_per_angstrom": 0.018}, "structure_from_the_learned_potential": {"cubic_cell_side_angstrom": 10.108, "positions_angstrom": {"Al": [[6.639, 1.066, 7.633], [0.541, 1.699, 4.599], [2.638, 8.856, 3.534], [5.247, 0.832, 2.291], [0.552, 4.025, 3.523], [8.475, 3.506, 6.129], [3.553, 4.605, 7.02], [8.442, 0.39, 5.859], [2.22, 3.307, 9.726], [7.496, 9.496, 0.593], [1.922, 0.228, 9.658], [5.296, 6.716, 7.51], [3.128, 8.778, 8.062], [2.331, 1.344, 2.222]], "O": [[3.023, 8.899, 9.864], [7.554, 6.498, 3.433], [3.471, 7.654, 2.569], [6.166, 2.017, 1.383], [1.931, 1.551, 5.601], [7.722, 1.925, 6.383], [4.243, 5.539, 8.429], [7.822, 0.086, 8.977], [9.581, 8.065, 3.145], [3.213, 4.45, 0.483], [9.383, 0.413, 4.329], [9.12, 3.928, 7.637], [9.69, 0.082, 6.997], [8.665, 10.091, 1.773], [8.927, 5.674, 9.53], [2.059, 5.358, 6.461], [3.581, 0.006, 2.207], [0.578, 3.717, 9.712], [7.022, 9.689, 6.466], [4.615, 8.313, 7.345], [9.481, 6.578, 5.297], [3.969, 3.327, 5.74], [5.905, 7.744, 5.013], [3.516, 9.53, 4.92], [2.651, 0.395, 8.042], [4.836, 5.696, 6.116], [5.883, 0.408, 3.912], [4.763, 6.756, 0.451], [3.828, 2.27, 2.846], [4.961, 0.929, 6.737], [1.221, 9.924, 2.798], [1.059, 2.366, 3.014], [2.188, 4.616, 3.787], [9.775, 3.224, 4.908], [5.135, 4.971, 3.379], [0.283, 9.896, 9.556], [7.311, 4.604, 5.439], [7.713, 7.832, 0.225], [5.819, 9.5, 1.228], [9.144, 7.944, 8.178], [5.815, 4.358, 0.168], [2.941, 3.161, 8.048], [6.033, 2.153, 8.831], [9.839, 5.382, 2.936], [6.887, 6.591, 8.076], [1.774, 7.715, 4.627], [2.244, 1.688, 0.465], [8.134, 3.208, 10.068], [1.719, 7.965, 7.488]], "Si": [[8.114, 6.978, 9.048], [9.14, 6.613, 3.663], [6.534, 2.886, 0.075], [4.498, 5.24, 10.059], [9.221, 4.103, 9.222], [9.673, 9.63, 2.899], [9.307, 9.558, 8.427]], "Ta": [[1.116, 6.902, 6.09], [5.317, 9.515, 5.389], [3.793, 3.793, 3.917], [6.232, 5.877, 4.648]], "Ti": [[4.242, 8.364, 1.158], [3.216, 1.706, 6.828]]}}, "structure_relaxed_by_dft": {"cubic_cell_side_angstrom": 10.108, "positions_angstrom": {"Al": [[6.638, 1.086, 7.634], [0.526, 1.755, 4.571], [2.674, 8.882, 3.539], [5.274, 0.799, 2.263], [0.512, 4.054, 3.448], [8.5, 3.557, 6.15], [3.59, 4.602, 7.018], [8.444, 0.41, 5.874], [2.229, 3.287, 9.718], [7.504, 9.493, 0.599], [1.89, 0.206, 9.636], [5.304, 6.704, 7.57], [3.11, 8.762, 8.044], [2.318, 1.338, 2.206]], "O": [[3.011, 8.905, 9.854], [7.547, 6.491, 3.457], [3.502, 7.675, 2.563], [6.164, 2.016, 1.377], [1.906, 1.588, 5.57], [7.766, 1.959, 6.409], [4.233, 5.507, 8.456], [7.812, 0.07, 8.985], [9.565, 8.094, 3.203], [3.25, 4.38, 0.503], [9.38, 0.459, 4.335], [9.157, 4.008, 7.641], [9.683, 0.036, 6.995], [8.655, 0.013, 1.795], [8.935, 5.662, 9.615], [2.097, 5.352, 6.446], [3.587, 0.029, 2.223], [0.596, 3.719, 9.735], [7.013, 9.726, 6.468], [4.623, 8.305, 7.383], [9.53, 6.501, 5.262], [3.942, 3.332, 5.711], [5.885, 7.745, 4.998], [3.513, 9.565, 4.946], [2.61, 0.391, 8.006], [4.871, 5.693, 6.147], [5.886, 0.365, 3.891], [4.753, 6.738, 0.443], [3.764, 2.316, 2.861], [4.95, 0.95, 6.707], [1.22, 9.93, 2.809], [1.024, 2.383, 2.967], [2.143, 4.657, 3.759], [9.771, 3.281, 4.878], [5.119, 4.968, 3.402], [0.263, 9.855, 9.553], [7.3, 4.628, 5.453], [7.746, 7.825, 0.299], [5.81, 9.489, 1.209], [9.108, 7.908, 8.195], [5.866, 4.371, 0.18], [2.952, 3.135, 8.03], [6.026, 2.169, 8.832], [9.812, 5.407, 2.831], [6.878, 6.564, 8.162], [1.826, 7.685, 4.615], [2.246, 1.657, 0.444], [8.157, 3.162, 10.035], [1.706, 7.947, 7.468]], "Si": [[8.118, 6.955, 9.119], [9.146, 6.603, 3.65], [6.558, 2.891, 0.073], [4.518, 5.205, 10.073], [9.234, 4.116, 9.244], [9.669, 9.652, 2.909], [9.281, 9.515, 8.424]], "Ta": [[1.148, 6.876, 6.069], [5.326, 9.512, 5.381], [3.734, 3.821, 3.907], [6.226, 5.875, 4.65]], "Ti": [[4.247, 8.338, 1.124], [3.2, 1.686, 6.803]]}}, "run_times": ["a learned potential's quench at 7 K/ps in LAMMPS, 4 melts to a run, 4 runs (397 to 403 atoms): 2,695 to 2,879 s each on 4 vCPUs (Intel Xeon).", "a learned potential's quench of 6 small cells in LAMMPS (76 atoms): 189 s on 4 vCPUs (AMD EPYC).", "r²SCAN relaxation, 6 runs (76 to 82 atoms): 29 to 122 s each on 16 vCPUs (AMD EPYC, Intel Xeon).", "r²SCAN single point, 6 runs (76 to 82 atoms): 7 to 14 s each on 16 vCPUs (AMD EPYC, Intel Xeon).", "HSE06 single point, 6 runs (76 to 82 atoms): 14 to 43 s each on 16 vCPUs (AMD EPYC, Intel Xeon)."]}